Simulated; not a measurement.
{"property": "nucleation of a metal on a surface: a small cluster, flat against heaped", "metal": "Bi", "atoms": 5, "substrate": "monolayer MoTe₂", "series": ["Bi clusters on monolayer MoTe₂, by the number of atoms", "Clusters of 5 atoms on monolayer MoTe₂, by the metal", "Clusters of 5 Bi atoms, by the substrate"], "slab": "It's one free-standing layer. Its cell has 48 atoms.", "method": "Plane-wave PAW DFT, with a dipole correction, a 2×2 k-mesh and 0.03 eV of Gaussian smearing, from which the energies are extrapolated to none. r²SCAN+rVV10 (cutoff 450 eV) chose the structures. PBEsol (420 eV) and rev-vdW-DF2 (420 eV) relaxed those again wherever they give a value, with no wider search. Each of these has its own lattice constant. In the DFT code each final energy had a search for lower electronic states with collinear spins, which doesn't try every magnetic order. There is no spin–orbit, zero-point or thermal term, and no vibrations were calculated. The free atom is in each method's lowest state, which needn't be the real atom's.", "search": "The learned potentials PET-MAD-S v1.6.0 and PET-OMat-S v1.0.0 (with D3) and a third one relaxed 486 random, grown and altered starts, and any that split or came within 4.3 Å of its periodic image was dropped. r²SCAN+rVV10 at 450 eV on a 1×1 k-mesh shifted off Γ began to relax 20 of their low structures, and went on with 5, of which 3 had the full settings. A potential also chose some of the relaxations' steps, but every structure here ends on DFT's own forces (at most 0.06 eV/Å, or 0.08 in the other relaxed methods).", "definitions": "A cluster is heaped if an atom sits on top of others, or stands over 1.2 Å above one and clearly further from the slab, so an upright one counts. Any other is called flat, and can be tilted, puckered or even three-dimensional. Either may be a saddle. One under which a bond of the slab has parted counts apart, as reacted. Reactions, alloying and defects weren't searched for. But for their difference, the energies are of the lower of flat and heaped, and a positive binding is a gain.", "known_errors": "This method missed our own marks against measurements. In r²SCAN+rVV10, dimers' binding on metals had a median error of 47% (0.09 eV; always guessing the measured median gives 34%), too strong in 6 of 14, with the right sign in 10 of 11 changes over 0.1 eV. Lone atoms' binding, nearly all on metals, had a median error of 26% (0.53 eV; always guessing the measured median gives 15%), too strong in 21 of 26, with the right sign in 48 of 62 changes over 0.1 eV. Whether the flat cluster of six is the lower gave the observed wetting in 50 of 59 pairs, and wrongly said 'wets' in 9 and 'does not wet' in 0, while guessing that metals alone are wetted gets 50. No nitride, silica or passivated face was among these. A search of twice the effort from another seed, on 25 random pairs of this sort, ended over 0.1 eV lower for 8 of 129 structures and as much higher for 1 (by at most 1.2 eV, or 11% of that one's binding against free atoms). It found 6 forms that the first hadn't, and missed 3. With a denser mesh (and a metal one layer thicker) or a wider sheet, the binding per atom of 12 clusters of four against free atoms moved by at most 0.09 eV (2%). Heaped less flat moved by at most 0.11 eV (10% of its mean size), but for one case whose new search missed the lowest heap, by 2.0 eV.", "energies_eV": {"heaped less flat, for the whole cluster (positive if flat is lower)": {"r²SCAN+rVV10": -0.99, "PBEsol": -1.06, "rev-vdW-DF2": -0.89}, "binding per atom, against lone adatoms": {"r²SCAN+rVV10": 1.66, "PBEsol": 1.93, "rev-vdW-DF2": 1.84}, "binding of the last atom, against a lone adatom": {"r²SCAN+rVV10": 1.27, "PBEsol": 1.55, "rev-vdW-DF2": 1.45}, "binding per atom, against free atoms": {"r²SCAN+rVV10": 2.03, "PBEsol": 2.39, "rev-vdW-DF2": 2.3}, "binding against two clusters, of 3 and 2 atoms": {"r²SCAN+rVV10": 2.29, "PBEsol": 2.37, "rev-vdW-DF2": 2.09}}, "agreement_on_the_sign": {"heaped less flat, for the whole cluster (positive if flat is lower)": "all 3 methods agree", "binding per atom, against lone adatoms": "all 3 methods agree"}, "structures_in_r²SCAN+rVV10": {"surface_cell_ang": [[14.16, 0.0], [7.08, 12.26]], "flat": {"shape": "planar", "raised_atoms": 0, "distances_between_neighbours_ang": [2.84, 2.85, 2.89, 2.89, 2.94], "each_atom's_nearest_in_the_slab_ang": ["Te 3.65", "Te 3.67", "Te 3.70", "Te 4.11", "Te 3.66"], "heights_over_the_clean_slab's_highest_atom_but_H_ang": [3.42, 3.33, 3.53, 3.71, 3.52], "largest_move_of_a_slab_atom_but_H_ang": 0.03, "bader_charge_e": 0.13, "atoms'_Hirshfeld_moments_muB": [-0.2, -0.2, 0.4, 0.5, 0.3], "moment_of_the_cell_muB": 1.0, "highest_filled_and_lowest_empty_level_on_the_mesh_from_the_vacuum_eV": [-4.95, -4.47], "binding_within_the_cluster_lifted_off_and_frozen_eV": 8.02, "binding_of_that_frozen_cluster_to_the_slab_eV": 1.16, "distance_to_its_periodic_image_ang": 9.4, "atoms_from_its_middle_ang": ["Bi -0.66 -2.39 -0.08", "Bi 1.92 1.56 -0.17", "Bi -0.83 2.30 0.03", "Bi 2.00 -1.30 0.21", "Bi -2.43 -0.17 0.02"], "nearest_slab_atoms_ang": ["Te -1.66 -3.08 -3.52", "Te -3.42 -0.02 -3.50", "Te 1.89 3.08 -3.52", "Te -1.64 3.07 -3.50", "Te 3.67 -0.01 -3.50", "Te 0.12 -0.01 -3.48", "Te 1.90 -3.08 -3.49"]}, "heaped": {"shape": "three-dimensional", "raised_atoms": 1, "distances_between_neighbours_ang": [2.98, 3.01, 3.01, 3.02, 3.02, 3.04, 3.05], "each_atom's_nearest_in_the_slab_ang": ["Te 4.10", "Te 3.59", "Te 4.09", "Te 3.95", "Te 6.02"], "heights_over_the_clean_slab's_highest_atom_but_H_ang": [3.81, 3.02, 3.8, 3.42, 5.98], "largest_move_of_a_slab_atom_but_H_ang": 0.02, "bader_charge_e": 0.18, "atoms'_Hirshfeld_moments_muB": [0.0, 0.6, 0.0, 0.0, 0.1], "moment_of_the_cell_muB": 1.0, "highest_filled_and_lowest_empty_level_on_the_mesh_from_the_vacuum_eV": [-4.32, -3.66], "binding_within_the_cluster_lifted_off_and_frozen_eV": 9.15, "binding_of_that_frozen_cluster_to_the_slab_eV": 1.02, "distance_to_its_periodic_image_ang": 10.1, "atoms_from_its_middle_ang": ["Bi 0.89 1.81 -0.20", "Bi -1.95 1.16 -0.99", "Bi -1.17 -1.64 -0.20", "Bi 1.77 -1.05 -0.59", "Bi 0.47 -0.28 1.98"], "nearest_slab_atoms_ang": ["Te -1.78 3.10 -4.00", "Te -3.56 0.02 -4.00", "Te -0.02 0.03 -4.01", "Te 1.76 -3.04 -4.01", "Te 3.53 0.02 -4.01", "Te -1.79 -3.04 -4.00"]}}, "lone_adatom": {"binding_against_the_free_atom_eV": {"r²SCAN+rVV10": 0.37, "PBEsol": 0.46, "rev-vdW-DF2": 0.46}, "in_r²SCAN+rVV10": {"each_atom's_nearest_in_the_slab_ang": ["Te 3.54"], "heights_over_the_clean_slab's_highest_atom_but_H_ang": [2.91], "largest_move_of_a_slab_atom_but_H_ang": 0.02, "bader_charge_e": 0.08, "atoms'_Hirshfeld_moments_muB": [2.4], "moment_of_the_cell_muB": 3.0, "highest_filled_and_lowest_empty_level_on_the_mesh_from_the_vacuum_eV": [-4.84, -3.79]}}, "free_atom's_unpaired_electrons": {"r²SCAN+rVV10": 3.0, "PBEsol": 3.0, "rev-vdW-DF2": 3.0, "HSE06+D3(BJ)": 3.0}, "clean_slab_in_r²SCAN+rVV10": {"band_edges_from_the_vacuum_on_a_3x3_mesh_through_Gamma_eV": [-5.07, -3.9]}, "other_runs": "Those of the lone adatom, the clean slab and the other references are in this pair's record of two atoms, and each smaller cluster's in its own.", "run_times": ["relaxations with a learned potential, and not DFT, 5 runs (53 atoms): 1 to 16 s each on one shared H100.", "search for a cluster's structures on the learned potential PET-MAD-S v1.6.0 (53 atoms): 268 s on 8 vCPUs (AMD EPYC).", "search for a cluster's structures on the learned potential PET-OMat-S v1.0.0 (53 atoms): 204 s on 8 vCPUs (Intel Xeon).", "r²SCAN+rVV10 points of a first look at a cluster, in the DFT code, 10 runs (53 atoms): 11 to 17 s each on one H100.", "r²SCAN+rVV10 points of a first look at a cluster (first steps chosen on PET-MAD-S v1.6.0, corrected to them), in the DFT code, 4 runs (53 atoms): 19 to 26 s each on one H100.", "r²SCAN+rVV10 points of a first look at a cluster (first steps chosen on PET-OMat-S v1.0.0, corrected to them), in the DFT code, 6 runs (53 atoms): 17 to 19 s each on one H100.", "r²SCAN+rVV10 points that relax a cluster, in the DFT code, 4 runs (53 atoms): 9 to 14 s each on one H100.", "r²SCAN+rVV10 points that relax a cluster, with the search for lower states, in the DFT code, 3 runs (53 atoms): 18 to 56 s each on one H100.", "PBEsol points that relax a cluster, with the search for lower states, in the DFT code, 2 runs (53 atoms): 18 to 20 s each on one H100.", "rev-vdW-DF2 points that relax a cluster, with the search for lower states, in the DFT code, 2 runs (53 atoms): 19 to 39 s each on one H100.", "r²SCAN+rVV10 single points of a cluster lifted off its slab, with the search for lower states, in the DFT code, 2 runs (5 atoms): 10 to 18 s each on one H100."]}